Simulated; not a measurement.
{"formula": "La8Ge3Sb3", "space_group": "C2", "property": "magnetic ground state among collinear orders", "method": {"name": "r²SCAN+rVV10", "program": "dft", "known_error": "On metals with no moment on V to Ni or in an f shell in our tests, it told rightly whether a magnet has a net moment or is an antiferromagnet in 4 of 7, gave moments to 7 of 18 that have no magnetic order, and made weak magnets' moments several times too large. Its competing phases and elements may have used any of our builds. Put on one zero, their energies agreed within 0.13 meV per atom in nine of ten, but about one magnetic run in fifty ended in another state."}, "notes": ["The moments are spins alone, and a site's is that within a sphere whose radius is about 0.4 of its atom's shortest bond.", "A label such as La1 counts that element's sites, in the structure's order.", "The polarisation is averaged over about 0.1 eV.", "The values leave out spin–orbit coupling."], "caution": "Some of these results are doubtful; see the notes after them.", "values": {"magnetic_order": "ferromagnetic", "kind_of_order_is_decided_in_this_method": false, "net_moment_μB_per_formula_unit": 1.88, "magnetisation_T": 0.051, "site_moments_μB": {"La1": 0.1, "La2": 0.08, "La3": 0.1, "La4": 0.08}, "spin_polarisation_at_fermi_level_percent": 12, "list_of_orders": [{"order": "parallel spins", "energy_meV_per_magnetic_atom": 0}, {"order": "no moments", "energy_meV_per_magnetic_atom": 1.4}]}, "structure": {"cell": {"a": 13.419, "b": 9.497, "c": 9.459, "beta": 134.26}, "sites": [["La", "4c", 0.0752, 0, 0.897], ["La", "4c", 0.076, 0.6286, 0.7679], ["La", "4c", 0.1697, 0.386, 0.2314], ["La", "4c", 0.185, 0.2421, 0.6268], ["Ge", "2a", 0, 0.6966, 0], ["Ge", "4c", 0.1232, 0.3138, 0.8737], ["Sb", "2b", 0, 0.933, 0.5], ["Sb", "4c", 0.2475, 0.5653, 0.6183]], "relaxed_in": "r²SCAN+rVV10", "starting_structure": "a guess, made by putting other elements into another crystal's structure, and relaxing or resizing it with learned potentials"}, "ground_state": {"method": "r²SCAN+rVV10", "program": "dft", "energy_above_hull_meV_per_atom": 9}, "notes_on_the_results": {"notes": ["By their coarse meshes of k-points, the list's energies can be several meV off.", "The magnetic order is undecided, since the lowest states are too close to rank with confidence. One of them has no moments, and the values are for another. DFT often gives a metal weak moments that the real one lacks, so this one's may not be real.", "This is the lowest state found from 11 collinear starts. The list's distances and energies, per La, are from rougher runs with fewer k-points, on the structure relaxed from parallel spins. With the full k-points, and relaxed only where that promised a gain, the best other state lies 1.1 meV per La higher.", "Its states at the Fermi level have no value with spin–orbit coupling, since the ground state and the further runs with it and without it don't all have the same net moment, which may or may not be the coupling's doing."]}}